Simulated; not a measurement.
{"property": "segregation of a dopant, solute or vacancy to a planar fault", "host": "Ti", "host_structure": "hcp", "fault": "I2 stacking fault on (0 0 0 1)", "guest": "interstitial N", "series": ["Interstitials at the I2 stacking fault on (0 0 0 1) in hcp Ti"], "definition": "A segregation energy is that of the cell with the guest at a site, less that with it at the reference, 11.6 Å from the fault's middle. A negative one means that the fault binds the guest.", "method": "r²SCAN, with plane waves and PAW, in a fixed periodic cell of 120 sites, in which the faults lie 23 Å apart and the guest 10.2 Å from its images. The learned potential PET-MAD, which knows no charge, relaxed 12 starts, in the empty spheres near the fault and far from it. r²SCAN relaxed every atom from 4 starts, among them the potential's lowest forms, keeping each start's symmetry. The plane waves faded out smoothly about a cutoff of 510 eV, with Gaussian smearing of 0.2 eV, and energies are taken to zero width. It was relaxed on 3×3×1 k-points, and its energy is on 6×6×2. The DFT code's search for lower electronic states ran on each final structure, on the coarser mesh, and included magnetic ones. PBEsol and RPBE repeated the main sites as single points on r²SCAN's structures, at 480 and 480 eV. The structures were scaled by 0.989 for PBEsol and 1.011 for RPBE, which brings the pure host to that functional's own volume. There is no spin–orbit coupling, and no vibration or temperature. Neighbours are listed out to 3.51 Å, or to 1.22 times the nearest one's distance if that is more.", "known_errors": "These segregation energies haven't been checked against measurements. Wider or longer cells, or denser k-meshes, moved the energies of ten substitutional solutes in nonmagnetic elemental metals by 0.005 eV (5%) on average, and at most by 0.02. Larger cells weren't tried in compounds. A search with three times the starts and no symmetry changed one of 13 cases drawn at random, none of them an interstitial, by over 0.01 eV. That was Ni in TiN, by 0.06, which can leave its site in several directions. A metal's expansion is an estimate, corrected by the finer mesh's stress and a guessed stiffness, and can differ by 0.05 Å from its relaxed structure's.", "segregation_energy_on_the_lowest_site_found_in_the_fault's_own_layers_eV": {"r2SCAN": -0.106, "PBEsol": -0.105, "RPBE": -0.085}, "agreement": "The methods agree on the sign. They span 0.021, or 21% of their mean size.", "sites": [{"height_ang": 0.0, "segregation_energy_eV": {"r2SCAN": -0.072}, "r2SCAN": {"neighbours_ang": "6 Ti at 2.073", "segregation_on_the_coarser_mesh_eV": -0.065}}, {"height_ang": -2.33, "segregation_energy_eV": {"r2SCAN": -0.106, "PBEsol": -0.105, "RPBE": -0.085}, "r2SCAN": {"neighbours_ang": "3 Ti at 2.053, 3 Ti at 2.079", "segregation_on_the_coarser_mesh_eV": -0.099}}, {"height_ang": -4.68, "segregation_energy_eV": {"r2SCAN": -0.042}, "r2SCAN": {"neighbours_ang": "6 Ti at 2.059", "segregation_on_the_coarser_mesh_eV": -0.045}}, {"height_ang": 11.64, "role": "the reference", "stands_at_eV": 0.0, "r2SCAN": {"neighbours_ang": "6 Ti at 2.056"}}], "relaxation_volume_at_the_reference_from_the_cell's_pressure_r2SCAN_ang3": 4.3, "clean_fault_r2SCAN": {"energy_mJ_per_m2": 343, "expansion_along_the_normal_ang": 0.08, "volume_for_each_site_ang3": 17.38}, "perfect_crystal_r2SCAN": {"space_group": "P6_3/mmc (194)", "unstrained_cell_to_which_the_indices_refer": {"a_ang": 2.936, "b_ang": 2.936, "c_ang": 4.639, "alpha": 90.0, "beta": 90.0, "gamma": 120.0}, "bulk_modulus_at_fixed_shape_and_sites_GPa": 117}, "structures_r2SCAN": {"about": "The atoms are those nearest the guest, in Å from it, with z along the fault's normal.", "cell_ang": [[8.808, -5.085, 0.0], [0.0, 10.17, 0.0], [-1.468, -0.848, 23.278]], "at_a_height_of_-2.33_ang": ["N 0.000 0.000 0.000", "Ti 1.452 0.838 -1.184", "Ti 0.000 -1.675 -1.186", "Ti -1.451 0.838 -1.186", "Ti -1.475 -0.852 1.193", "Ti -0.001 1.703 1.193", "Ti 1.474 -0.853 1.193", "Ti -2.969 -1.714 -1.218", "Ti 2.969 -1.714 -1.221", "Ti 0.001 3.428 -1.221", "Ti 0.002 0.001 3.642", "Ti 2.999 1.731 1.187", "Ti -0.002 -3.463 1.187", "Ti -3.000 1.730 1.187", "Ti 0.004 1.703 -3.509", "Ti 1.477 -0.848 -3.509", "Ti -1.481 -0.855 -3.510", "Ti -1.457 -2.540 3.496", "Ti -2.928 0.008 3.496", "Ti 1.459 -2.540 3.495", "Ti -1.470 2.534 3.495", "Ti 1.472 2.534 3.495", "Ti 2.931 0.008 3.495", "Ti -1.457 4.228 1.157", "Ti 2.933 -3.376 1.157", "Ti -2.934 -3.377 1.158", "Ti -4.391 -0.852 1.158", "Ti 1.476 -4.232 -1.193", "Ti -2.927 3.394 -1.193", "Ti 2.927 3.395 -1.195"], "at_the_reference": ["N 0.000 0.000 0.000", "Ti 0.000 1.678 1.188", "Ti 1.453 -0.840 1.188", "Ti 0.000 -1.678 -1.188", "Ti -1.453 0.840 -1.188", "Ti -1.454 -0.839 1.188", "Ti 1.454 0.839 -1.188", "Ti 2.956 1.707 1.195", "Ti -2.956 -1.707 -1.195", "Ti 0.000 -3.414 1.195", "Ti 2.957 -1.707 -1.195", "Ti -2.957 1.707 1.195", "Ti 0.000 3.414 -1.195", "Ti 1.480 0.855 3.489", "Ti -1.480 -0.855 -3.489", "Ti -0.001 -1.710 3.490", "Ti 1.481 -0.854 -3.490", "Ti -1.481 0.854 3.490", "Ti 0.001 1.710 -3.490", "Ti 2.934 3.391 -1.166", "Ti 4.404 0.845 -1.166", "Ti -2.934 -3.391 1.166", "Ti -1.470 4.236 1.165", "Ti 1.470 -4.236 -1.165", "Ti 2.934 -3.391 1.165", "Ti -2.934 3.391 -1.165", "Ti -4.404 -0.845 1.166", "Ti 2.948 1.702 -3.484", "Ti -2.948 -1.702 3.484", "Ti 0.000 -3.403 -3.483"]}, "run_times": ["r²SCAN relaxation of the perfect crystal, in the DFT code (2 atoms): 17 s on 8 vCPUs (AMD EPYC).", "r²SCAN relaxation of a fault, with single points of it and of the perfect crystal, in the DFT code (10 atoms): 127 s on 16 vCPUs (AMD EPYC).", "a search of a guest's sites and forms on the learned potential PET-MAD (120 atoms): 26 s on 16 vCPUs (AMD EPYC).", "r²SCAN runs of the wide cell without a guest, in the DFT code, 2 runs (120 atoms): 110 to 194 s each on 16 vCPUs (AMD EPYC, Intel Xeon).", "r²SCAN relaxation and single point of a guest at one site, in the DFT code, 4 runs (121 atoms): 706 to 1,768 s each on 32 vCPUs (AMD EPYC, AMD EPYC 9755, Intel Xeon).", "PBEsol search for the perfect crystal's volume, in the DFT code (2 atoms): 5 s on 8 vCPUs (AMD EPYC).", "PBEsol single points on r²SCAN's structures, in the DFT code, 2 runs (121 atoms): 548 to 890 s each on 16 vCPUs (Intel Xeon 6975P-C).", "RPBE search for the perfect crystal's volume, in the DFT code (2 atoms): 7 s on 8 vCPUs (AMD EPYC).", "RPBE single points on r²SCAN's structures, in the DFT code, 2 runs (121 atoms): 833 to 919 s each on 16 vCPUs (AMD EPYC, Intel Xeon 6975P-C)."]}